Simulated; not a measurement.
{"material": "P6₃/mmc V₂AlC(0001) on Fm-3m Ar(100)", "family": "metals on semiconductors and insulators", "design": {"substrate": "Ar", "film": "V2AlC", "fit": 1}, "method": "One abrupt interface between two stoichiometric slabs in vacuum, at 0 K, with the film strained to the substrate. Indices are on the axes of each space group's standard setting. Each crystal was relaxed beforehand in r²SCAN+rVV10 in VASP. The learned potential PET-MAD ranked its faces and endings, and with D3 chose the arrangement, and but for magnetic metals and some other magnets set the film's thinning and inner displacements and each slab's far face, which DFT holds as they are. r²SCAN+rVV10 in our DFT code (PAW, 480 eV, dipole correction) relaxed up to 6 Å on each side of the interface, and the same atoms of each slab alone, for up to three pairs of endings. The values are those of the pair with the highest work of separation less the cost of its two cuts, which is the potential's less what the bare slabs gain in DFT. Band edges are those of the unstrained bulk crystals in HSE06, plus any spin–orbit shift from r²SCAN in VASP, lined up by the atoms' potentials in each slab's middle, and followed to the interface along any field there.", "check_against_measurements": {"summary": "The barriers were compared with published measurements on 249 pairs, whatever face was measured and with a pair's two barriers related by its measured gap, and were 0.45 eV off for electrons and 0.53 for holes (root mean square), with the largest misses on wide gaps. Their differences between two substrates under one metal beat predicting none, though for electrons only narrowly without the gaps of over 5 eV, but those between two metals on one substrate didn't: they were 0.44 eV off against 0.38, though 70% of those measured at 0.2 eV or more had the right sign. The works were compared with those of 62 pairs, mostly from liquid drops on ceramics or glass and then raised by 28% (the median by which the solid metals' calculated surface energies exceed their liquids' measured surface tensions), and were 0.76 J/m² too high on average, most of all on nitrides, SiC and diamond, and their differences were worse than predicting none (1.04 against 0.54 J/m²). The dipole is unchecked. Where two metals' barriers were calculated to differ by 0.65 eV or more, the measured difference was typically a third of that, so a ranking of metals is the calculation's, and may not hold in real contacts. The 25 electron barriers that were calculated at 0.6 eV or less, with 1.5 eV or more for holes, were 0.5 eV too low on average. About a fifth of the library was added after this comparison: most of its magnets, ordered alloys and semimetals, every crystal of over 24 atoms, and those with Pr, Nd or a noble gas. Eleven electron barriers with those metals, seven of them Cr's, were then 0.77 eV off, or 0.43 without Cr on BN, which was 2.2 eV too low. Three more were stopped unfinished.", "properties": {"electron barrier": {"bar": "missed, with an error in a change of substrate of 0.63 eV, against a bar of 0.40 and 1.31 for predicting no change", "least_change_taken_as_resolved": "0.65 eV"}, "hole barrier": {"bar": "missed, with an error in a change of substrate of 0.80 eV, against a bar of 0.40 and 1.71 for predicting no change", "least_change_taken_as_resolved": "0.8 eV"}}, "failed": {"a barrier's change between two metals on one substrate": "an error of 0.44 eV, against a bar of 0.40 and 0.38 for predicting no change", "work of separation": "an error in a change of 1.04 J/m², against a bar of 0.45 and 0.54 for predicting no change"}}, "known_limit": "Against measurements of liquid metals on crystals with a gap, this method's works of separation did worse than predicting no change. They are those of ideal, clean faces, and can be many times the measured ones, above all on diamond, SiC and nitrides. Our DFT code often warns that a k-mesh, which is shifted off Γ, lacks the crystal's symmetry. For 107 bulk crystals with that warning, the HSE06 gaps were within 0.1 eV of VASP's. Its effect on the slabs is untested.", "warnings": ["Nothing tests how far the two crystals would react in time, or whether this interface could be grown. Other faces, endings or oxygen contents can give very different values."], "substrate": {"formula": "Ar", "space_group": "Fm-3m", "lattice_lengths_A": [5.176, 5.176, 5.176], "face": "(100)", "cells_in_the_ending": 1, "outer_planes_before_relaxing": "Ar, Ar at 2.6 Å", "hse06_gap_eV": 10.41, "r2scan_rvv10_gap_without_spin_orbit_coupling_eV": 9.53, "spin_orbit_coupling_included": false, "bare_ionisation_energy_eV": 10.9, "bare_electron_affinity_eV": 0.49}, "film": {"formula": "V2AlC", "space_group": "P6_3/mmc", "lattice_lengths_A": [2.88, 2.88, 13.097], "face": "(0001)", "cells_in_the_ending": 1, "outer_planes_before_relaxing": "Al, V at 2.1 Å", "on_the_relaxed_bare_face": "each element's outermost atom lies at a depth of 0.0 Å for Al, 2.1 Å for V and 3.2 Å for C", "note": "The lattice lengths are the unstrained crystal's, and the bare levels the strained film's.", "bare_work_function_eV": 4.26}, "fit": "9 cells of V₂AlC(0001) on 5 of Ar(100), with [1-100] along [001], in 67.0 Å² and 107 atoms; the film is strained by +3.8% and −0.1% in the plane and −1.1% along its normal", "values": {"electron_barrier_eV": 3.57, "hole_barrier_eV": 6.84, "work_of_separation_J_per_m2": 0.12, "shortest_distance_across_A": 3.96, "interface_dipole_eV": 0.2}, "standard_errors": {}, "definitions": {"electron_barrier_eV": "The substrate's conduction edge less the Fermi level.", "hole_barrier_eV": "The Fermi level less the substrate's valence edge.", "work_of_separation_J_per_m2": "The energy to part the interface into two relaxed slabs, with the film still strained.", "shortest_distance_across_A": "The shortest distance between an atom of the substrate and one of the film.", "interface_dipole_eV": "How far joining raises the film's levels against the substrate's, from where a common vacuum level puts them."}, "search": ["the learned potential PET-MAD, with D3's dispersion, relaxed 32 placings of 2 pairs of endings, and has a work of separation of 0.08 J/m² for this one", "V₂AlC ends, before relaxing and in one cell of its face, in Al, V at 2.1 Å"], "other_endings": ["in the same DFT with V₂AlC ending in V, C at 1.1 Å, V at 2.3 Å, which ranks 0.04 J/m² behind: electron barrier 4.07 eV, hole barrier 6.34 eV, dipole +0.28 eV and work of separation 0.13 J/m², with a bare work function of 4.84 eV for V₂AlC and V–Ar nearest across (its joined cell's furthest atom, of Ar, moved 0.31 Å)"], "bonding": "shortest distance across 3.96 Å (Al–Ar, the film's atom first); contacts within 1.17 times their covalent radii and 0.7 Å of both atoms' shortest: none", "structure": {"cell_A": [[3.66, 3.66, 0.0], [-10.981, 7.321, 0.0], [0.0, 0.0, 44.8]], "symbols": "Ar Ar Ar Ar Ar Ar Ar Ar Ar Ar Ar Ar Ar Ar Ar Ar Ar Ar Ar Ar Ar Ar Ar Ar Ar Ar Ar Ar Ar Ar Ar Ar Ar Ar Ar V C V Al V C V Al V C V Al V C V Al V C V Al V C V Al V C V Al V C V Al V C V Al V C V Al V C V Al V C V Al V C V Al V C V Al V C V Al V C V Al V C V Al V C V Al", "substrate_atoms": 35, "positions_from_the_learned_potential_A": [[-7.38, 7.31, 7.04], [-5.52, 9.14, 9.78], [-7.32, 7.32, 12.51], [-5.49, 9.15, 15.1], [-7.32, 7.32, 17.68], [-5.48, 9.1, 20.41], [-7.27, 7.27, 23.17], [-3.72, 3.65, 7.04], [-1.86, 5.48, 9.78], [-3.66, 3.66, 12.51], [-1.83, 5.49, 15.1], [-3.66, 3.66, 17.68], [-1.83, 5.45, 20.44], [-3.66, 3.59, 23.07], [-3.72, 7.31, 7.04], [-5.52, 5.48, 9.78], [-3.66, 7.32, 12.51], [-5.49, 5.49, 15.1], [-3.66, 7.32, 17.68], [-5.49, 5.46, 20.43], [-3.67, 7.31, 23.15], [3.6, 3.65, 7.04], [1.8, 1.82, 9.78], [0.0, 0.0, 12.51], [1.83, 1.83, 15.1], [0.0, 0.0, 17.68], [-9.14, 9.11, 20.41], [-7.28, 10.93, 23.04], [-0.06, 3.65, 7.04], [-1.86, 1.82, 9.78], [-0.0, 3.66, 12.51], [-1.83, 1.83, 15.1], [-0.0, 3.66, 17.68], [-1.83, 1.79, 20.44], [0.05, 3.57, 23.24], [-2.4, 7.46, 37.76], [-3.61, 6.24, 36.73], [-4.01, 7.87, 35.62], [-2.37, 7.48, 33.48], [-4.01, 7.87, 31.34], [-3.61, 6.24, 30.24], [-2.39, 7.46, 29.14], [-4.02, 7.88, 26.98], [-8.09, 5.83, 37.76], [-5.64, 8.28, 36.73], [-6.05, 9.91, 35.62], [-8.07, 5.85, 33.48], [-6.05, 9.91, 31.34], [-5.64, 8.28, 30.24], [-8.08, 5.83, 29.14], [-6.04, 9.89, 26.97], [-5.24, 6.64, 37.76], [-6.46, 5.43, 36.73], [-6.86, 7.06, 35.62], [-5.22, 6.66, 33.48], [-6.86, 7.06, 31.34], [-6.45, 5.43, 30.24], [-5.24, 6.65, 29.14], [-6.86, 7.05, 26.98], [-10.12, 7.86, 37.76], [-7.68, 10.31, 36.73], [-0.76, 0.96, 35.62], [-10.1, 7.88, 33.48], [-0.76, 0.96, 31.34], [-7.67, 10.31, 30.24], [-10.12, 7.87, 29.13], [-0.77, 0.96, 26.97], [-7.28, 8.68, 37.76], [-8.49, 7.46, 36.73], [-8.89, 9.09, 35.62], [-7.25, 8.7, 33.48], [-8.89, 9.09, 31.34], [-8.49, 7.47, 30.24], [-7.27, 8.68, 29.14], [-8.9, 9.09, 26.97], [-1.18, 2.57, 37.76], [1.27, 5.02, 36.73], [-2.79, 2.99, 35.62], [-1.15, 2.6, 33.48], [-2.79, 2.99, 31.34], [1.27, 5.02, 30.24], [-1.17, 2.58, 29.14], [-2.79, 2.98, 26.98], [1.67, 3.39, 37.76], [0.46, 2.18, 36.73], [0.06, 3.81, 35.62], [1.69, 3.41, 33.48], [0.06, 3.81, 31.34], [0.46, 2.18, 30.24], [1.68, 3.39, 29.14], [0.05, 3.81, 26.98], [-3.21, 4.61, 37.76], [-4.42, 3.4, 36.73], [-4.83, 5.03, 35.62], [-3.19, 4.63, 33.48], [-4.82, 5.03, 31.34], [-4.42, 3.4, 30.24], [-3.2, 4.61, 29.13], [-4.84, 5.03, 26.97], [-0.36, 5.42, 37.76], [-1.58, 4.21, 36.73], [-1.98, 5.84, 35.62], [-0.34, 5.44, 33.48], [-1.98, 5.84, 31.34], [-1.58, 4.21, 30.24], [-0.36, 5.43, 29.14], [-1.98, 5.83, 26.97]], "relaxed_positions_A": [[-7.38, 7.31, 7.04], [-5.52, 9.14, 9.78], [-7.32, 7.32, 12.51], [-5.49, 9.15, 15.1], [-7.32, 7.32, 17.68], [-5.47, 9.1, 20.36], [-7.3, 7.28, 23.07], [-3.72, 3.65, 7.04], [-1.86, 5.48, 9.78], [-3.66, 3.66, 12.51], [-1.83, 5.49, 15.1], [-3.66, 3.66, 17.68], [-1.83, 5.46, 20.37], [-3.65, 3.63, 23.0], [-3.72, 7.31, 7.04], [-5.52, 5.48, 9.78], [-3.66, 7.32, 12.51], [-5.49, 5.49, 15.1], [-3.66, 7.32, 17.68], [-5.48, 5.45, 20.37], [-3.65, 7.29, 23.04], [3.6, 3.65, 7.04], [1.8, 1.82, 9.78], [0.0, 0.0, 12.51], [1.83, 1.83, 15.1], [0.0, 0.0, 17.68], [-9.15, 9.12, 20.35], [-7.32, 10.93, 23.05], [-0.06, 3.65, 7.04], [-1.86, 1.82, 9.78], [0.0, 3.66, 12.51], [-1.83, 1.83, 15.1], [0.0, 3.66, 17.68], [-1.84, 1.81, 20.37], [0.02, 3.62, 23.04], [-2.38, 7.47, 37.74], [-3.59, 6.26, 36.7], [-3.99, 7.89, 35.6], [-2.36, 7.49, 33.45], [-4.0, 7.88, 31.33], [-3.6, 6.24, 30.23], [-2.39, 7.46, 29.12], [-4.03, 7.86, 27.0], [-8.07, 5.84, 37.74], [-5.63, 8.29, 36.7], [-6.03, 9.92, 35.6], [-8.05, 5.86, 33.45], [-6.04, 9.91, 31.33], [-5.63, 8.28, 30.23], [-8.08, 5.83, 29.13], [-6.06, 9.89, 27.0], [-5.22, 6.65, 37.74], [-6.44, 5.44, 36.7], [-6.84, 7.07, 35.6], [-5.2, 6.68, 33.45], [-6.85, 7.06, 31.33], [-6.45, 5.43, 30.23], [-5.24, 6.64, 29.13], [-6.87, 7.04, 27.0], [-10.1, 7.87, 37.74], [-7.66, 10.32, 36.7], [-0.74, 0.97, 35.6], [-10.08, 7.9, 33.45], [-0.75, 0.96, 31.33], [-7.67, 10.31, 30.23], [-10.12, 7.86, 29.12], [-0.77, 0.94, 27.0], [-7.26, 8.69, 37.74], [-8.47, 7.48, 36.7], [-8.87, 9.11, 35.6], [-7.24, 8.71, 33.45], [-8.88, 9.1, 31.33], [-8.48, 7.46, 30.23], [-7.27, 8.68, 29.12], [-8.91, 9.07, 27.0], [-1.16, 2.59, 37.74], [1.29, 5.04, 36.7], [-2.77, 3.01, 35.6], [-1.14, 2.61, 33.45], [-2.78, 3.0, 31.33], [1.28, 5.02, 30.23], [-1.17, 2.58, 29.13], [-2.8, 2.97, 27.0], [1.69, 3.4, 37.74], [0.47, 2.19, 36.7], [0.07, 3.82, 35.6], [1.71, 3.42, 33.45], [0.07, 3.81, 31.33], [0.47, 2.18, 30.23], [1.68, 3.39, 29.12], [0.04, 3.79, 27.01], [-3.19, 4.62, 37.74], [-4.41, 3.41, 36.7], [-4.81, 5.04, 35.6], [-3.17, 4.64, 33.45], [-4.81, 5.03, 31.33], [-4.41, 3.4, 30.23], [-3.2, 4.61, 29.12], [-4.84, 5.01, 27.0], [-0.34, 5.43, 37.74], [-1.56, 4.22, 36.7], [-1.96, 5.85, 35.6], [-0.32, 5.46, 33.45], [-1.97, 5.84, 31.33], [-1.57, 4.21, 30.23], [-0.36, 5.42, 29.12], [-1.99, 5.82, 27.0]], "largest_force_eV_per_A": 0.027}, "run_times": ["structure search with the learned potential PET-MAD and D3 (107 atoms): 209 s on 16 vCPUs (AMD EPYC).", "r²SCAN+rVV10 potentials and edges of a bulk crystal in our DFT code (1 atoms): 9 s on 16 vCPUs (Intel Xeon).", "HSE06 band edges of a bulk crystal in our DFT code (1 atoms): 5 s on 16 vCPUs (AMD EPYC).", "r²SCAN+rVV10 relaxation of a slab in our DFT code, 5 runs (35 to 107 atoms): 17 to 228 s each on 16 vCPUs (AMD EPYC, Intel Xeon).", "r²SCAN+rVV10 single point of a slab in our DFT code, 5 runs (35 to 107 atoms): 35 to 233 s each on 16 vCPUs (AMD EPYC)."]}